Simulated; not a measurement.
{"subject": "Diffusion of Sn along the Σ5 (210)[001] symmetric tilt boundary of Rh (fcc)", "series": ["Solutes and the host's own atoms diffusing along the Σ5 (210)[001] symmetric tilt boundary of Rh (fcc), in which the moving element changes", "Diffusion of Sn along grain boundaries of Rh (fcc), in which the boundary changes", "Diffusion of Sn along the Σ5 (210)[001] symmetric tilt boundary of metals, in which the host changes"], "method": "Plane-wave PAW r²SCAN, at a cutoff of 450 eV, with no spin–orbit coupling, zero-point energy, tunnelling or entropy. The periodic cell has 150 sites and one defect, 8.5 Å from its images. Its size is fixed, as are the atoms at its second boundary, 13.1 Å away. The perfect crystal's cell has 108 sites, and meshes that are about as dense. A learned potential proposed the defect's forms and the hops between them, some of several atoms at once, within about 4.5 Å of the boundary. An optimiser of ours then relaxed on r²SCAN's forces the forms that might be lowest, and the forms and saddles of the lowest routes, aiming at 0.03 eV/Å, on 5 k-points and with a Gaussian smearing of 0.25 eV. Those runs had no spin. It passed by those of the host's hops that the potential, corrected by the case's DFT results, put about 0.3 eV or more under their route's top. Hops in which atoms pass from site to site in a ring round the cell were left out. Each relaxed hop was traced from end to end, in steps that move no atom by more than about 1 Å, so a short one may have no points but its ends and its top. No frequencies were calculated. Each energy is a single point on 25 k-points, with a search for lower electronic states, extrapolated from a smearing of 0.15 eV. There the program solves a few k-points and interpolates to the rest, and the search's trials take a coarser mesh. The other methods are such single points on r²SCAN's deciding structures, on 25 k-points, scaled to their own volume of Rh: PBEsol (360 eV, lengths × 0.9943) and RPBE (360 eV, lengths × 1.0142). Lengths, charges and moments are r²SCAN's. A route is a chain of hops that carries Sn on without end, at least partly along the named direction, and its migration barrier is its highest point over that defect's lowest form. A guest and its vacancy or extra atom travel together, within about half the cell's width, so routes on which they part are left out. Each activation energy counts from the lowest state in its own cell, so where the boundary binds the mover it can have a higher one than the crystal and still carry more. An activation energy adds the cost of forming that defect from the lowest state of Sn in the same cell, with the host's atoms taken from or given to the perfect crystal.", "known_errors": "In random cases without a gap, a second search, twice as hard and on another potential, changed the easiest direction's value by 0.03 eV on average (2% of the mean value), and by over 0.1 eV in 4 of 32, and the other direction's by 0.02 eV on average (1% of the mean value), and by over 0.1 eV in 3 of 32. In tests, mostly of metals' grain boundaries, a new search in a cell of about twice the area changed the easiest direction's value by 0.15 eV on average (8% of the mean value), and by over 0.1 eV in 7 of 12, and the other direction's by 0.13 eV on average (6% of the mean value), and by over 0.1 eV in 3 of 11. One ordered boundary or interface at 0 K isn't a real one, which is more disordered and has many routes.", "lab_check": "This sort missed its lab check, of activation energies in metals. Differences between guests in one metal were off by 0.41 eV, or 148% of their measured size. Differences between metals' self-diffusion were off by 0.50 eV, or 54% of their measured size. Most guests' measurements are of the triple product, which includes segregation, and were compared with the route's top over the guest in the perfect crystal. The median of three of our higher-energy boundaries stood for a polycrystal. Each was taken in its easiest direction, though a real polycrystal needs the harder ones too.", "clean_boundary": {"method": "r²SCAN", "crystal": "fcc", "sigma": 5, "disorientation_deg": 36.87, "energy_J_m2": 1.457, "excess_volume_A": 0.38, "work_of_separation_J_m2": 4.15, "roomiest_hole_radius_A": 2.2, "roomiest_hole_radius_in_the_bulk_A": 1.9, "repeat_in_coincidence_cells": 1, "found_by": "A search of 1,798 trials on interatomic potentials, ranked by the learned PET-MAD, varied the grains' slide, the boundary's number of atoms and its repeat, at the crystal's composition. r²SCAN relaxed the lowest candidates, and this is the lowest of those that ended soundly, or the simplest that ties with it."}, "in_the_perfect_crystal": [{"defect": "Sn on a site", "searched": {"PET-MAD": {"starts": 5, "forms": 1}, "r²SCAN": {"forms": 1}}, "forms": [{"form": "A", "Sn": {"neighbours_A": {"Rh": [2.73, 2.73, 2.73, 2.73, 2.73, 2.73, 2.73, 2.73, 2.73, 2.73, 2.73, 2.73]}, "next_atom_beyond_those_A": 3.8, "Voronoi_volume_A3": 14.4, "from_the_nearest_Rh_site_A": 0.0, "Bader_charge_e": 0.91}, "over_the_lowest_form_eV": {"r²SCAN": 0.0}}], "lowest_form_over_the_lowest_state_of_Sn_here_eV": {"r²SCAN": 0.0, "PBEsol": 0.0, "RPBE": 0.0}}, {"defect": "Sn in place of Rh, with one Rh vacancy", "searched": {"PET-MAD": {"starts": 20, "forms": 4, "paths": 9}, "r²SCAN": {"forms": 2, "paths": 2, "further_tops_looked_at": 1}}, "forms": [{"form": "A", "Sn": {"neighbours_A": {"Rh": [2.67, 2.67, 2.67, 2.67, 2.73, 2.73, 2.79, 2.79, 2.79, 2.79, 2.84]}, "next_atom_beyond_those_A": 3.66, "Voronoi_volume_A3": 15.8, "from_the_nearest_Rh_site_A": 0.15, "Bader_charge_e": 0.87}, "emptiest_Rh_site_before_it_was_emptied": {"neighbours_A": {"Rh": [2.69, 2.69, 2.69, 2.69, 2.69, 2.69, 2.69, 2.69, 2.69, 2.69, 2.69, 2.69]}, "next_atom_beyond_those_A": 3.8, "Voronoi_volume_A3": 13.7}, "nearest_atom_to_that_site_now_A": 2.54, "Sn_to_that_A": 2.54, "over_the_lowest_form_eV": {"r²SCAN": 0.0}}, {"form": "B", "Sn": {"neighbours_A": {"Rh": [2.72, 2.72, 2.72, 2.73, 2.73, 2.73, 2.74, 2.74, 2.74, 2.74, 2.75, 2.75]}, "next_atom_beyond_those_A": 3.79, "Voronoi_volume_A3": 14.5, "from_the_nearest_Rh_site_A": 0.01, "Bader_charge_e": 0.89}, "emptiest_Rh_site_before_it_was_emptied": {"neighbours_A": {"Rh": [2.69, 2.69, 2.69, 2.69, 2.69, 2.69, 2.69, 2.69, 2.69, 2.69, 2.69, 2.69]}, "next_atom_beyond_those_A": 3.8, "Voronoi_volume_A3": 13.7}, "nearest_atom_to_that_site_now_A": 2.61, "Sn_to_that_A": 4.64, "over_the_lowest_form_eV": {"r²SCAN": 0.31}}], "lowest_form_over_the_lowest_state_of_Sn_here_eV": {"r²SCAN": 1.5, "PBEsol": 1.69, "RPBE": 1.39}, "main_hops": [{"hop": 1, "between_forms": ["A", "A"], "atoms_that_move_A": [["Sn", 2.4]], "Sn_at_the_top": {"neighbours_A": {"Rh": [2.49, 2.49, 2.49, 2.49]}, "next_atom_beyond_those_A": 2.97, "Voronoi_volume_A3": 17.8, "Bader_charge_e": 0.93}, "top_over_its_two_ends_eV": {"r²SCAN": [0.87, 0.87]}, "top_over_the_lowest_form_eV": {"r²SCAN": 0.87}}, {"hop": 2, "between_forms": ["A", "B"], "atoms_that_move_A": [["Rh", 2.58]], "Rh_at_the_top": {"neighbours_A": {"Rh": [2.45, 2.46, 2.47, 2.48, 2.87, 2.9, 2.93, 2.94]}, "next_atom_beyond_those_A": 3.42, "Voronoi_volume_A3": 17.2, "Bader_charge_e": 0.07}, "top_over_its_two_ends_eV": {"r²SCAN": [1.92, 1.62]}, "top_over_the_lowest_form_eV": {"r²SCAN": 1.92}}], "lowest_route_in_any_direction": {"hops_in_a_repeat": 7, "repeat_A": 2.69, "highest_hop": 2, "migration_barrier_eV": {"r²SCAN": 1.92, "PBEsol": 2.06, "RPBE": 1.77}}}, {"defect": "Sn as an interstitial, or on a site beside an interstitial Rh atom", "not_calculated": "The learned potential put this defect's forms, and any routes that it found, over 1 eV above another's."}], "at_the_boundary": [{"defect": "Sn on a site", "searched": {"PET-MAD": {"starts": 27, "forms": 11}, "r²SCAN": {"forms": 1}}, "forms": [{"form": "A", "Sn": {"height_A": 0.04, "neighbours_A": {"Rh": [2.81, 2.81, 2.81, 2.81, 2.82, 2.85, 2.85, 2.85, 2.88, 2.88, 2.89, 2.9]}, "next_atom_beyond_those_A": 3.81, "Voronoi_volume_A3": 16.9, "from_the_nearest_Rh_site_A": 0.02, "Bader_charge_e": 0.78}, "over_the_lowest_form_eV": {"r²SCAN": 0.0}}], "lowest_form_over_the_lowest_state_of_Sn_here_eV": {"r²SCAN": 0.0, "PBEsol": 0.0, "RPBE": 0.0}}, {"defect": "Sn in place of Rh, with one Rh vacancy", "searched": {"PET-MAD": {"starts": 252, "forms": 227, "paths": 597}, "r²SCAN": {"forms": 22, "paths": 20, "further_tops_looked_at": 7}}, "forms": [{"form": "A", "Sn": {"height_A": 0.46, "neighbours_A": {"Rh": [2.66, 2.7, 2.7, 2.9, 2.9, 2.91, 3.03, 3.03, 3.24]}, "next_atom_beyond_those_A": 3.36, "Voronoi_volume_A3": 19.3, "from_the_nearest_Rh_site_A": 0.76, "Bader_charge_e": 0.79}, "emptiest_Rh_site_before_it_was_emptied": {"height_A": 1.15, "neighbours_A": {"Rh": [2.37, 2.58, 2.58, 2.6, 2.6, 2.65, 2.65, 2.78, 2.78, 2.85]}, "next_atom_beyond_those_A": 3.63, "Voronoi_volume_A3": 14.3}, "nearest_atom_to_that_site_now_A": 1.61, "Sn_to_that_A": 1.61, "over_the_lowest_form_eV": {"r²SCAN": 0.0}}, {"form": "B", "Sn": {"height_A": 1.15, "neighbours_A": {"Rh": [2.59, 2.68, 2.7, 2.8, 2.87, 2.88, 2.88, 3.0, 3.05, 3.17]}, "next_atom_beyond_those_A": 3.38, "Voronoi_volume_A3": 17.9, "from_the_nearest_Rh_site_A": 0.86, "Bader_charge_e": 0.83}, "emptiest_Rh_site_before_it_was_emptied": {"height_A": 1.15, "neighbours_A": {"Rh": [2.37, 2.58, 2.58, 2.6, 2.6, 2.65, 2.65, 2.78, 2.78, 2.85]}, "next_atom_beyond_those_A": 3.63, "Voronoi_volume_A3": 14.3}, "nearest_atom_to_that_site_now_A": 2.01, "Sn_to_that_A": 2.01, "over_the_lowest_form_eV": {"r²SCAN": 0.43}}, {"form": "C", "Sn": {"height_A": 1.25, "neighbours_A": {"Rh": [2.58, 2.67, 2.7, 2.8, 2.85, 2.89, 2.93, 2.99, 3.05, 3.24]}, "next_atom_beyond_those_A": 3.35, "Voronoi_volume_A3": 17.9, "from_the_nearest_Rh_site_A": 0.84, "Bader_charge_e": 0.82}, "emptiest_Rh_site_before_it_was_emptied": {"height_A": 1.22, "neighbours_A": {"Rh": [2.37, 2.59, 2.59, 2.6, 2.61, 2.64, 2.64, 2.79, 2.83, 2.83]}, "next_atom_beyond_those_A": 3.64, "Voronoi_volume_A3": 14.4}, "nearest_atom_to_that_site_now_A": 2.01, "Sn_to_that_A": 2.01, "over_the_lowest_form_eV": {"r²SCAN": 0.47}}, {"form": "D", "Sn": {"height_A": 1.23, "neighbours_A": {"Rh": [2.44, 2.61, 2.63, 2.64, 2.68, 2.71, 2.74, 2.76, 2.92, 2.93]}, "next_atom_beyond_those_A": 3.63, "Voronoi_volume_A3": 15.4, "from_the_nearest_Rh_site_A": 0.08, "Bader_charge_e": 0.84}, "emptiest_Rh_site_before_it_was_emptied": {"height_A": 1.22, "neighbours_A": {"Rh": [2.37, 2.59, 2.59, 2.6, 2.61, 2.64, 2.64, 2.79, 2.83, 2.83]}, "next_atom_beyond_those_A": 3.64, "Voronoi_volume_A3": 14.4}, "nearest_atom_to_that_site_now_A": 2.11, "Sn_to_that_A": 4.59, "over_the_lowest_form_eV": {"r²SCAN": 0.95}}, {"form": "E", "Sn": {"height_A": 1.15, "neighbours_A": {"Rh": [2.44, 2.61, 2.64, 2.64, 2.68, 2.71, 2.75, 2.8, 2.89, 2.9]}, "next_atom_beyond_those_A": 3.63, "Voronoi_volume_A3": 15.3, "from_the_nearest_Rh_site_A": 0.11, "Bader_charge_e": 0.84}, "emptiest_Rh_site_before_it_was_emptied": {"height_A": 1.15, "neighbours_A": {"Rh": [2.37, 2.58, 2.58, 2.6, 2.6, 2.65, 2.65, 2.78, 2.78, 2.85]}, "next_atom_beyond_those_A": 3.63, "Voronoi_volume_A3": 14.3}, "nearest_atom_to_that_site_now_A": 2.11, "Sn_to_that_A": 4.56, "over_the_lowest_form_eV": {"r²SCAN": 0.97}}, {"form": "F", "Sn": {"height_A": 1.68, "neighbours_A": {"Rh": [2.68, 2.69, 2.69, 2.72, 2.73, 2.79, 2.81, 2.82, 2.87, 2.87, 2.91]}, "next_atom_beyond_those_A": 3.47, "Voronoi_volume_A3": 16.1, "from_the_nearest_Rh_site_A": 0.19, "Bader_charge_e": 0.85}, "emptiest_Rh_site_before_it_was_emptied": {"height_A": 1.22, "neighbours_A": {"Rh": [2.37, 2.59, 2.59, 2.6, 2.61, 2.64, 2.64, 2.79, 2.83, 2.83]}, "next_atom_beyond_those_A": 3.64, "Voronoi_volume_A3": 14.4}, "nearest_atom_to_that_site_now_A": 2.12, "Sn_to_that_A": 4.6, "over_the_lowest_form_eV": {"r²SCAN": 1.03}}], "lowest_form_over_the_lowest_state_of_Sn_here_eV": {"r²SCAN": 0.42, "PBEsol": 0.42, "RPBE": 0.35}, "main_hops": [{"hop": 1, "between_forms": ["E", "one that isn't listed"], "atoms_that_move_A": [["Rh", 2.57]], "Rh_at_the_top": {"height_A": 1.13, "neighbours_A": {"Rh": [2.44, 2.5, 2.55, 2.62, 2.77, 2.84, 3.08]}, "next_atom_beyond_those_A": 3.13, "Voronoi_volume_A3": 17.9, "Bader_charge_e": 0.03}, "top_over_the_lowest_form_eV": {"r²SCAN": 1.49}}, {"hop": 2, "between_forms": ["D", "C"], "atoms_that_move_A": [["Rh", 2.38], ["Sn", 1.96]], "Sn_at_the_top": {"height_A": 1.23, "neighbours_A": {"Rh": [2.5, 2.56, 2.58, 2.64, 2.67, 2.84, 2.85]}, "next_atom_beyond_those_A": 3.15, "Voronoi_volume_A3": 16.6, "Bader_charge_e": 0.85}, "top_over_its_two_ends_eV": {"r²SCAN": [0.64, 1.12]}, "top_over_the_lowest_form_eV": {"r²SCAN": 1.59}}, {"hop": 3, "between_forms": ["B", "E"], "atoms_that_move_A": [["Rh", 2.36], ["Sn", 1.94]], "Sn_at_the_top": {"height_A": 1.15, "neighbours_A": {"Rh": [2.5, 2.57, 2.57, 2.66, 2.66, 2.83, 2.84]}, "next_atom_beyond_those_A": 3.13, "Voronoi_volume_A3": 16.6, "Bader_charge_e": 0.85}, "top_over_its_two_ends_eV": {"r²SCAN": [1.16, 0.62]}, "top_over_the_lowest_form_eV": {"r²SCAN": 1.59}}, {"hop": 4, "between_forms": ["one that isn't listed", "A"], "atoms_that_move_A": [["Rh", 2.66], ["Rh", 2.59]], "Rh_at_the_top": {"height_A": 1.22, "neighbours_A": {"Rh": [2.45, 2.48, 2.52, 2.72, 2.82, 2.86, 2.89], "Sn": [2.5]}, "next_atom_beyond_those_A": 3.24, "Voronoi_volume_A3": 15.7, "Bader_charge_e": -0.13}, "top_over_the_lowest_form_eV": {"r²SCAN": 1.78}}, {"hop": 5, "between_forms": ["F", "C"], "atoms_that_move_A": [["Rh", 2.57], ["Rh", 2.57]], "Rh_at_the_top": {"height_A": 1.47, "neighbours_A": {"Rh": [2.46, 2.46, 2.53, 2.54, 2.61, 2.75, 2.9]}, "next_atom_beyond_those_A": 3.08, "Voronoi_volume_A3": 16.0, "Bader_charge_e": 0.02}, "top_over_its_two_ends_eV": {"r²SCAN": [0.84, 1.4]}, "top_over_the_lowest_form_eV": {"r²SCAN": 1.87}}], "lowest_route_along_[001]": {"hops_in_a_repeat": 10, "repeat_A": {"[001]": 3.8, "[1-20]": 0.0}, "highest_hop": 3, "migration_barrier_eV": {"r²SCAN": 1.59, "PBEsol": 1.75, "RPBE": 1.48}}, "lowest_route_along_[1-20]": {"hops_in_a_repeat": 10, "repeat_A": {"[001]": 1.9, "[1-20]": 4.25}, "highest_hop": 5, "migration_barrier_eV": {"r²SCAN": 1.87, "PBEsol": 2.04, "RPBE": 1.74}}}, {"defect": "Sn as an interstitial, or on a site beside an interstitial Rh atom", "searched": {"PET-MAD": {"starts": 160, "forms": 35, "paths": 409}, "r²SCAN": {"forms": 5, "paths": 4, "further_tops_looked_at": 5}}, "forms": [{"form": "A", "Sn": {"height_A": 0.04, "neighbours_A": {"Rh": [2.78, 2.8, 2.81, 2.82, 2.83, 2.84, 2.84, 2.85, 2.86, 2.88, 2.95, 2.99]}, "next_atom_beyond_those_A": 3.73, "Voronoi_volume_A3": 17.0, "from_the_nearest_Rh_site_A": 0.04, "Bader_charge_e": 0.8}, "Rh_atom_farthest_off_a_site": {"height_A": 0.06, "neighbours_A": {"Rh": [2.37, 2.37, 2.48, 2.49, 2.49, 2.5, 2.59, 2.67, 2.68]}, "next_atom_beyond_those_A": 3.16, "Voronoi_volume_A3": 12.5, "from_the_nearest_Rh_site_A": 2.07}, "Sn_to_that_A": 4.58, "host_atoms_well_off_their_sites": 1, "over_the_lowest_form_eV": {"r²SCAN": 0.0}}, {"form": "B", "Sn": {"height_A": 0.03, "neighbours_A": {"Rh": [2.61, 2.7, 2.72, 2.77, 2.78, 2.78, 2.78, 2.97, 2.99, 3.05, 3.05, 3.1, 3.1]}, "next_atom_beyond_those_A": 3.82, "Voronoi_volume_A3": 16.4, "from_the_nearest_Rh_site_A": 0.23, "Bader_charge_e": 0.83}, "Rh_atom_farthest_off_a_site": {"height_A": 0.06, "neighbours_A": {"Rh": [2.39, 2.39, 2.5, 2.5, 2.5, 2.51, 2.71, 2.72], "Sn": [2.61]}, "next_atom_beyond_those_A": 3.13, "Voronoi_volume_A3": 12.8, "from_the_nearest_Rh_site_A": 2.1}, "Sn_to_that_A": 2.61, "host_atoms_well_off_their_sites": 1, "over_the_lowest_form_eV": {"r²SCAN": 0.07}}, {"form": "C", "Sn": {"height_A": 0.05, "neighbours_A": {"Rh": [2.75, 2.75, 2.79, 2.8, 2.82, 2.84, 2.91, 2.91, 2.91, 2.94, 3.03, 3.05, 3.07]}, "next_atom_beyond_those_A": 3.7, "Voronoi_volume_A3": 17.1, "from_the_nearest_Rh_site_A": 0.11, "Bader_charge_e": 0.81}, "Rh_atom_farthest_off_a_site": {"height_A": 0.08, "neighbours_A": {"Rh": [2.38, 2.39, 2.5, 2.5, 2.51, 2.52, 2.58, 2.73], "Sn": [2.75]}, "next_atom_beyond_those_A": 3.08, "Voronoi_volume_A3": 12.8, "from_the_nearest_Rh_site_A": 2.07}, "Sn_to_that_A": 2.75, "host_atoms_well_off_their_sites": 1, "over_the_lowest_form_eV": {"r²SCAN": 0.22}}, {"form": "D", "Sn": {"height_A": 1.22, "neighbours_A": {"Rh": [2.51, 2.53, 2.55, 2.59, 2.67, 2.69, 2.79, 2.8, 2.86, 3.07]}, "next_atom_beyond_those_A": 3.22, "Voronoi_volume_A3": 15.1, "from_the_nearest_Rh_site_A": 0.3, "Bader_charge_e": 0.88}, "Rh_atom_farthest_off_a_site": {"height_A": 0.14, "neighbours_A": {"Rh": [2.36, 2.4, 2.48, 2.53, 2.56, 2.59, 2.73, 2.76, 2.97], "Sn": [2.55]}, "next_atom_beyond_those_A": 3.32, "Voronoi_volume_A3": 12.9, "from_the_nearest_Rh_site_A": 2.03}, "Sn_to_that_A": 2.55, "host_atoms_well_off_their_sites": 1, "over_the_lowest_form_eV": {"r²SCAN": 0.35}}, {"form": "E", "Sn": {"height_A": 0.08, "neighbours_A": {"Rh": [2.42, 2.43, 2.55, 2.55, 2.56, 2.56, 2.63, 2.76, 2.76]}, "next_atom_beyond_those_A": 3.09, "Voronoi_volume_A3": 13.3, "from_the_nearest_Rh_site_A": 2.06, "Bader_charge_e": 0.85}, "over_the_lowest_form_eV": {"r²SCAN": 0.87}}], "lowest_form_over_the_lowest_state_of_Sn_here_eV": {"r²SCAN": 1.11, "PBEsol": 1.17, "RPBE": 0.99}, "main_hops": [{"hop": 1, "between_forms": ["D", "E"], "atoms_that_move_A": [["Rh", 2.14], ["Sn", 2.09]], "Sn_at_the_top": {"height_A": 0.38, "neighbours_A": {"Rh": [2.42, 2.52, 2.55, 2.59, 2.63, 2.63, 2.71, 2.78, 2.82]}, "next_atom_beyond_those_A": 3.14, "Voronoi_volume_A3": 14.4, "Bader_charge_e": 0.86}, "top_over_its_two_ends_eV": {"r²SCAN": [0.89, 0.38]}, "top_over_the_lowest_form_eV": {"r²SCAN": 1.24}}, {"hop": 2, "between_forms": ["D", "D"], "atoms_that_move_A": [["Rh", 2.7], ["Rh", 2.7]], "Rh_at_the_top": {"height_A": 0.03, "neighbours_A": {"Rh": [2.32, 2.34, 2.34, 2.57, 2.58, 2.61, 2.82], "Sn": [2.83]}, "next_atom_beyond_those_A": 3.35, "Voronoi_volume_A3": 14.0, "Bader_charge_e": -0.06}, "top_over_its_two_ends_eV": {"r²SCAN": [0.95, 0.95]}, "top_over_the_lowest_form_eV": {"r²SCAN": 1.3}}, {"hop": 3, "between_forms": ["B", "E"], "atoms_that_move_A": [["Sn", 2.47], ["Rh", 2.32]], "Sn_at_the_top": {"height_A": 0.04, "neighbours_A": {"Rh": [2.38, 2.38, 2.52, 2.58, 2.59, 2.74]}, "next_atom_beyond_those_A": 2.99, "Voronoi_volume_A3": 15.3, "Bader_charge_e": 0.91}, "top_over_its_two_ends_eV": {"r²SCAN": [1.73, 0.93]}, "top_over_the_lowest_form_eV": {"r²SCAN": 1.8}}, {"hop": 4, "between_forms": ["E", "C"], "atoms_that_move_A": [["Rh", 2.52], ["Sn", 2.37]], "Sn_at_the_top": {"height_A": 0.07, "neighbours_A": {"Rh": [2.48, 2.48, 2.48, 2.56, 2.57, 2.8, 2.8, 2.81, 2.86]}, "next_atom_beyond_those_A": 3.39, "Voronoi_volume_A3": 15.1, "Bader_charge_e": 0.91}, "top_over_its_two_ends_eV": {"r²SCAN": [0.97, 1.61]}, "top_over_the_lowest_form_eV": {"r²SCAN": 1.84}}], "lowest_route_along_[001]": {"hops_in_a_repeat": 3, "repeat_A": {"[001]": 3.8, "[1-20]": 0.0}, "highest_hop": 2, "migration_barrier_eV": {"r²SCAN": 1.3, "PBEsol": 1.5, "RPBE": 1.23}}, "lowest_route_along_[1-20]": {"hops_in_a_repeat": 4, "repeat_A": {"[001]": 1.9, "[1-20]": 4.25}, "highest_hop": 4, "migration_barrier_eV": {"r²SCAN": 1.84, "PBEsol": 1.99, "RPBE": 1.69}}}], "result": {"in the perfect crystal": {"carried_in_r²SCAN_by": "Sn in place of Rh, with one Rh vacancy", "activation_energy_eV": {"r²SCAN": 3.42, "PBEsol": 3.75, "RPBE": 3.16}}, "along [001]": {"carried_in_r²SCAN_by": "Sn in place of Rh, with one Rh vacancy", "activation_energy_eV": {"r²SCAN": 2.01, "PBEsol": 2.18, "RPBE": 1.83}}, "along [1-20]": {"carried_in_r²SCAN_by": "Sn in place of Rh, with one Rh vacancy", "activation_energy_eV": {"r²SCAN": 2.29, "PBEsol": 2.46, "RPBE": 2.09}}, "segregation_energy_eV_negative_if_bound": {"r²SCAN": -0.59, "PBEsol": -0.69, "RPBE": -0.59}, "easiest_top_over_the_lowest_state_in_the_perfect_crystal_eV": {"r²SCAN": 1.42, "PBEsol": 1.48, "RPBE": 1.25}, "easiest_direction_less_the_perfect_crystal_eV": {"r²SCAN": -1.41, "PBEsol": -1.57, "RPBE": -1.33}, "agreement": "The methods agree on the sign. In r²SCAN, PBEsol and RPBE the activation energy is lower along the boundary. They span 0.24 eV, or 15% of the largest.", "with_the_segregation_energy_counted": {"about": "That difference plus the segregation energy is the change in the activation energy of the flux of Sn, while it's dilute and in equilibrium with the perfect crystal. A strongly bound one soon fills its sites, and then gains less.", "easiest_direction_less_the_perfect_crystal_eV": {"r²SCAN": -2.0, "PBEsol": -2.27, "RPBE": -1.92}, "agreement": "The methods agree on the sign. In r²SCAN, PBEsol and RPBE that flux has a lower activation energy along the boundary. They span 0.35 eV, or 15% of the largest."}, "log10_rates": {"about": "The common logarithm of (kT/h) exp(−E/kT), per second, with that activation energy as E. The prefactor is assumed, and entropies and correlation are left out, so it may be off by a few powers of ten.", "at_100_C": {"easiest direction": {"r²SCAN": -14.3, "PBEsol": -16.6, "RPBE": -11.8, "spread": 4.8}, "perfect crystal": {"r²SCAN": -33.3, "PBEsol": -37.8, "RPBE": -29.8, "spread": 8.0}}, "at_400_C": {"easiest direction": {"r²SCAN": -1.9, "PBEsol": -3.2, "RPBE": -0.6, "spread": 2.6}, "perfect crystal": {"r²SCAN": -12.5, "PBEsol": -14.9, "RPBE": -10.5, "spread": 4.4}}}}, "structures": {"of": "Sn in place of Rh, with one Rh vacancy, at the boundary, relaxed in r²SCAN", "cell_A": [[9.5016, -4.2492, 0.0], [0.0, 8.4984, 0.0], [0.0, 0.0, 26.248]], "boundary_at_z_A": 13.12, "symbols": "Rh Rh Rh Rh Rh Rh Rh Rh Rh Rh Rh Rh Rh Rh Rh Rh Rh Rh Rh Rh Rh Rh Rh Rh Rh Rh Rh Rh Rh Rh Rh Rh Rh Rh Rh Rh Rh Rh Rh Rh Rh Rh Rh Rh Rh Rh Rh Rh Rh Rh Rh Rh Rh Rh Rh Rh Rh Rh Rh Rh Rh Rh Rh Rh Rh Rh Rh Rh Rh Rh Rh Rh Rh Rh Rh Rh Rh Rh Rh Rh Rh Rh Rh Rh Rh Rh Rh Rh Rh Rh Rh Rh Rh Rh Rh Rh Rh Rh Rh Rh Rh Rh Rh Rh Rh Rh Rh Rh Rh Rh Rh Rh Rh Rh Rh Rh Rh Rh Rh Rh Rh Rh Rh Rh Rh Rh Rh Rh Rh Rh Rh Rh Rh Rh Rh Rh Rh Rh Rh Rh Rh Rh Rh Rh Rh Rh Rh Rh Sn", "lowest_form_A": [[0.95, 2.61, 1.15], [2.85, 0.88, 1.79], [2.85, 0.83, 24.38], [0.95, 2.54, 25.02], [0.95, 0.02, 26.21], [4.75, 2.61, 1.15], [6.65, 0.88, 1.79], [6.65, 0.83, 24.38], [4.75, 2.54, 25.02], [4.75, 0.02, 26.21], [2.85, 6.86, 1.15], [4.75, 5.13, 1.79], [4.75, 5.08, 24.38], [2.85, 6.79, 25.02], [2.85, 4.27, 26.21], [8.55, 2.61, 1.15], [10.45, 0.88, 1.79], [10.45, 0.83, 24.38], [8.55, 2.54, 25.02], [8.55, 0.02, 26.21], [6.65, 6.86, 1.15], [8.55, 5.13, 1.79], [8.55, 5.08, 24.38], [6.65, 6.79, 25.02], [6.65, 4.27, 26.21], [-0.95, 3.43, 2.7], [0.95, 1.71, 3.58], [2.85, 0.03, 4.39], [-0.95, 2.57, 5.26], [0.95, 0.88, 6.14], [0.95, 3.43, 6.95], [2.84, 1.74, 7.83], [0.95, 0.05, 8.7], [0.95, 2.59, 9.54], [2.81, 0.89, 10.42], [-0.95, 3.42, 11.29], [0.95, 4.34, 13.1], [-0.95, 3.37, 14.89], [2.8, 0.85, 15.74], [0.95, 2.54, 16.61], [-0.95, 4.23, 17.48], [2.84, 1.69, 18.34], [0.95, 3.38, 19.21], [0.95, 0.83, 20.02], [-0.95, 2.52, 20.9], [0.95, 4.21, 21.76], [0.95, 1.65, 22.58], [-0.95, 3.38, 23.46], [2.85, 3.43, 2.7], [4.75, 1.71, 3.58], [6.65, 0.03, 4.39], [2.85, 2.57, 5.26], [4.75, 0.88, 6.14], [4.76, 3.44, 6.94], [6.66, 1.74, 7.8], [4.74, 0.04, 8.67], [4.74, 2.6, 9.48], [6.65, 0.88, 10.35], [2.85, 3.42, 11.29], [4.76, 1.71, 11.9], [4.78, 4.24, 13.09], [4.75, 1.66, 14.27], [2.85, 3.37, 14.89], [6.65, 0.83, 15.82], [4.75, 2.54, 16.69], [2.85, 4.23, 17.47], [6.65, 1.69, 18.36], [4.76, 3.39, 19.22], [4.75, 0.83, 20.03], [2.85, 2.52, 20.9], [4.75, 4.22, 21.78], [4.75, 1.66, 22.58], [2.85, 3.38, 23.46], [0.95, 7.68, 2.7], [2.85, 5.96, 3.59], [4.75, 4.28, 4.39], [0.95, 6.82, 5.26], [2.85, 5.12, 6.14], [2.85, 7.69, 6.93], [4.75, 5.99, 7.8], [2.85, 4.28, 8.69], [2.84, 6.86, 9.47], [4.76, 5.13, 10.35], [0.95, 7.67, 11.26], [2.87, 5.96, 11.9], [2.93, 8.44, 13.1], [2.87, 5.91, 14.27], [0.95, 7.66, 14.9], [4.75, 5.08, 15.82], [2.84, 6.81, 16.69], [0.95, 8.5, 17.46], [4.75, 5.94, 18.36], [2.85, 7.64, 19.24], [2.85, 5.07, 20.02], [0.95, 6.77, 20.91], [2.85, 8.47, 21.78], [2.85, 5.9, 22.58], [0.95, 7.63, 23.47], [6.65, 3.43, 2.7], [8.55, 1.71, 3.59], [10.45, 0.02, 4.41], [6.65, 2.57, 5.26], [8.55, 0.87, 6.14], [8.55, 3.44, 6.93], [10.45, 1.74, 7.81], [8.55, 0.03, 8.69], [8.56, 2.61, 9.47], [10.45, 0.87, 10.37], [6.64, 3.43, 11.25], [8.53, 1.71, 11.9], [8.48, 4.19, 13.1], [8.53, 1.66, 14.27], [6.65, 3.39, 14.92], [10.45, 0.83, 15.79], [8.56, 2.56, 16.69], [6.66, 4.24, 17.49], [10.45, 1.69, 18.36], [8.56, 3.39, 19.24], [8.55, 0.82, 20.02], [6.65, 2.52, 20.91], [8.55, 4.22, 21.78], [8.55, 1.65, 22.58], [6.65, 3.38, 23.47], [4.75, 7.68, 2.7], [6.65, 5.96, 3.58], [8.55, 4.28, 4.39], [4.75, 6.82, 5.26], [6.66, 5.13, 6.14], [6.64, 7.69, 6.94], [8.56, 5.99, 7.83], [6.66, 4.29, 8.67], [6.66, 6.85, 9.48], [8.59, 5.14, 10.42], [4.76, 7.68, 11.25], [6.64, 5.96, 11.9], [6.62, 8.49, 13.09], [6.65, 5.91, 14.28], [4.76, 7.64, 14.92], [8.6, 5.1, 15.74], [6.65, 6.79, 16.69], [4.74, 8.49, 17.49], [8.56, 5.94, 18.34], [6.64, 7.64, 19.22], [6.66, 5.08, 20.03], [4.75, 6.77, 20.91], [6.65, 8.47, 21.78], [6.65, 5.9, 22.58], [4.75, 7.63, 23.47], [0.95, 1.72, 12.66]], "top_of_the_easiest_route_A": [[0.95, 2.61, 1.15], [2.85, 0.88, 1.79], [2.85, 0.83, 24.38], [0.95, 2.54, 25.02], [0.95, 0.02, 26.21], [4.75, 2.61, 1.15], [6.65, 0.88, 1.79], [6.65, 0.83, 24.38], [4.75, 2.54, 25.02], [4.75, 0.02, 26.21], [2.85, 6.86, 1.15], [4.75, 5.13, 1.79], [4.75, 5.08, 24.38], [2.85, 6.79, 25.02], [2.85, 4.27, 26.21], [8.55, 2.61, 1.15], [10.45, 0.88, 1.79], [10.45, 0.83, 24.38], [8.55, 2.54, 25.02], [8.55, 0.02, 26.21], [6.65, 6.86, 1.15], [8.55, 5.13, 1.79], [8.55, 5.08, 24.38], [6.65, 6.79, 25.02], [6.65, 4.27, 26.21], [-0.95, 3.43, 2.7], [0.96, 1.71, 3.59], [2.86, 0.03, 4.38], [-0.94, 2.57, 5.26], [0.96, 0.87, 6.14], [0.96, 3.43, 6.94], [2.86, 1.74, 7.8], [0.95, 0.03, 8.7], [0.96, 2.6, 9.5], [2.88, 0.86, 10.34], [-0.93, 3.44, 11.32], [1.03, 1.65, 11.94], [1.15, 4.39, 12.94], [2.77, 0.83, 15.73], [0.94, 2.55, 16.76], [-0.98, 4.24, 17.42], [2.83, 1.69, 18.37], [0.93, 3.4, 19.25], [0.94, 0.82, 20.02], [-0.96, 2.52, 20.91], [0.94, 4.22, 21.78], [0.94, 1.65, 22.58], [-0.95, 3.38, 23.48], [2.85, 3.43, 2.7], [4.76, 1.71, 3.58], [6.66, 0.03, 4.38], [2.86, 2.57, 5.25], [4.76, 0.88, 6.13], [4.76, 3.44, 6.93], [6.68, 1.74, 7.81], [4.78, 0.04, 8.65], [4.78, 2.6, 9.46], [6.7, 0.89, 10.39], [2.9, 3.43, 11.22], [4.76, 1.72, 11.88], [4.77, 4.27, 13.07], [4.71, 1.68, 14.27], [2.86, 3.41, 14.89], [6.56, 0.88, 15.86], [4.7, 2.56, 16.69], [2.84, 4.24, 17.5], [6.63, 1.69, 18.36], [4.73, 3.38, 19.24], [4.73, 0.83, 20.04], [2.84, 2.52, 20.92], [4.74, 4.22, 21.78], [4.75, 1.66, 22.58], [2.85, 3.38, 23.47], [0.95, 7.68, 2.7], [2.86, 5.96, 3.58], [4.76, 4.28, 4.38], [0.96, 6.82, 5.25], [2.86, 5.13, 6.14], [2.86, 7.69, 6.92], [4.77, 5.99, 7.8], [2.86, 4.29, 8.67], [2.85, 6.85, 9.44], [4.79, 5.12, 10.33], [0.94, 7.66, 11.34], [2.92, 5.98, 11.87], [2.9, 8.47, 13.04], [2.87, 5.96, 14.26], [0.92, 7.63, 14.84], [4.76, 5.1, 15.81], [2.85, 6.81, 16.7], [0.94, 8.47, 17.45], [4.74, 5.95, 18.37], [2.84, 7.64, 19.24], [2.85, 5.08, 20.03], [0.94, 6.77, 20.91], [2.84, 8.47, 21.78], [2.84, 5.9, 22.58], [0.95, 7.63, 23.47], [6.66, 3.43, 2.7], [8.56, 1.71, 3.58], [10.46, 0.02, 4.39], [6.66, 2.57, 5.26], [8.56, 0.87, 6.14], [8.57, 3.43, 6.94], [10.46, 1.74, 7.81], [8.57, 0.04, 8.7], [8.57, 2.58, 9.54], [10.44, 0.89, 10.38], [6.68, 3.42, 11.31], [8.55, 1.69, 12.21], [8.53, 4.27, 13.1], [8.48, 0.24, 14.42], [6.64, 3.39, 14.87], [10.5, 0.86, 15.81], [8.54, 2.49, 16.6], [6.62, 4.22, 17.5], [10.44, 1.69, 18.35], [8.54, 3.37, 19.21], [8.54, 0.83, 20.02], [6.64, 2.52, 20.91], [8.54, 4.22, 21.76], [8.54, 1.65, 22.58], [6.65, 3.38, 23.47], [4.76, 7.68, 2.7], [6.66, 5.96, 3.58], [8.56, 4.27, 4.39], [4.76, 6.82, 5.25], [6.66, 5.12, 6.14], [6.67, 7.69, 6.92], [8.57, 5.99, 7.82], [6.69, 4.28, 8.69], [6.69, 6.86, 9.47], [8.57, 5.13, 10.39], [4.75, 7.67, 11.18], [6.64, 5.96, 11.91], [6.44, 8.49, 12.97], [6.69, 5.97, 14.3], [4.75, 7.66, 14.91], [8.5, 5.0, 15.87], [6.63, 6.81, 16.7], [4.72, 8.49, 17.51], [8.53, 5.95, 18.36], [6.64, 7.64, 19.23], [6.64, 5.07, 20.03], [4.75, 6.77, 20.92], [6.64, 8.47, 21.79], [6.65, 5.9, 22.58], [4.75, 7.63, 23.47], [0.37, 2.22, 14.27]]}, "run_times": ["search for forms and paths on the learned potential PET-MAD, 27 runs (107 to 151 atoms): 2 to 3,283 s each on 8 vCPUs (AMD EPYC, AMD EPYC 9755, Intel Xeon).", "search for forms and paths on the learned potential PET-MAD, 3 runs (149 to 151 atoms): 40 to 3,335 s each on 16 vCPUs (AMD EPYC, AMD EPYC 9755).", "force constants on the learned potential PET-MAD, from which DFT's optimiser starts, 23 runs (149 to 151 atoms): 42 to 355 s each on 8 vCPUs (AMD EPYC, AMD EPYC 9755, Intel Xeon).", "r²SCAN relaxations of forms, paths and saddles in the DFT code, 27 runs (149 to 151 atoms): 12 to 92 s each on one H100.", "r²SCAN single point, with a search for lower electronic states, in the DFT code, 26 runs (107 to 151 atoms): 33 to 77 s each on one H100.", "PBEsol stresses of the perfect crystal, for its lattice, in the DFT code (1 atoms): 6 s on 16 vCPUs (AMD EPYC).", "PBEsol single point, with a search for lower electronic states, in the DFT code, 9 runs (149 to 151 atoms): 26 to 29 s each on one H100.", "RPBE stresses of the perfect crystal, for its lattice, in the DFT code (1 atoms): 5 s on 16 vCPUs (AMD EPYC).", "RPBE single point, with a search for lower electronic states, in the DFT code, 9 runs (149 to 151 atoms): 27 to 52 s each on one H100.", "r²SCAN single point, with a search for lower electronic states, in the DFT code, 2 runs (108 to 150 atoms): 39 to 61 s each on one H200.", "PBEsol single point, with a search for lower electronic states, in the DFT code (150 atoms): 33 s on one H200.", "RPBE single point, with a search for lower electronic states, in the DFT code (150 atoms): 27 s on one H200.", "r²SCAN relaxations of forms, paths and saddles in the DFT code, 5 runs (107 to 108 atoms): 267 to 565 s each on 8 vCPUs (AMD EPYC 9755, Intel Xeon 6975P-C).", "PBEsol single point, with a search for lower electronic states, in the DFT code, 4 runs (107 to 108 atoms): 139 to 427 s each on 8 vCPUs (AMD EPYC, AMD EPYC 9755, Intel Xeon 6975P-C).", "RPBE single point, with a search for lower electronic states, in the DFT code, 4 runs (107 to 108 atoms): 259 to 444 s each on 8 vCPUs (AMD EPYC, AMD EPYC 9755)."]}